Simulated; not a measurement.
{"formula": "Ba4Ir3NbO12", "space_group": "R-3m", "property": "lattice thermal conductivity", "of": {"temperature_K": 600}, "method": {"name": "the phonons' Boltzmann equation with three-phonon, four-phonon and isotope scattering, and wave-like tunnelling between branches, on forces from r²SCAN", "program": "The DFT code, phono3py 4.13 and FourPhonon 1.3, with our own scripts for the force constants", "known_error": "In our test of r²SCAN near 300 K on 44 crystals that are bonded in three dimensions, it lay typically 13% above single crystals' measured values and 50% above polycrystals', and one in ten was off by a factor of 2."}, "notes": ["The crystal is taken as perfectly ordered, and any mixing of its elements on one kind of site, as in a solid solution, would usually lower the conductivity, and greatly if their masses differ widely.", "The conductivity is a mean over directions, for the perfect lattice as it is at 0 K, whether or not that survives to this temperature.", "The force constants were fitted to the forces in 70 randomly displaced supercells, without the long-range forces of Born charges, for which the crystal's gap in r²SCAN is too narrow.", "The strongest bonds set the cubic forces' share, which says little of a loosely held atom.", "The carriers' medians are weighted by the heat that each mode carries, and that of the free path needn't be the product of the other two. These medians follow whichever modes still carry the heat, so more scattering can raise them.", "Branches are counted from the lowest at each wavevector.", "The phonons' mesh has 441 wavevectors, and a listed mode's share of the heat is that of all its equivalent wavevectors together. The modes nearest Γ also stand for the longer waves that the mesh misses, so their shares, and those of the lowest frequencies, depend on the mesh.", "Tunnelling between branches is in the conductivity, and is left out of the shares of the heat and of the medians.", "An element's sites are numbered in the order in which the structure lists them.", "Wavevectors q are in the reciprocal axes of the conventional cell.", "The values leave out spin–orbit coupling."], "caution": "The crystal's structure or ground state is in some doubt; see the notes after the results.", "values": {"conductivity_W_per_m_K": 2.4, "conductivity_by_axis_W_per_m_K": {"a": 2.1, "b": 2.1, "c": 2.9}, "isotopically_pure_conductivity_W_per_m_K": 2.4, "conductivity_in_100_nm_grains_W_per_m_K": 2.1, "conductivity_by_axis_within_one_100_nm_grain_W_per_m_K": {"a": 1.9, "b": 1.9, "c": 2.6}, "frequency_below_which_heat_is_carried_in_100_nm_grains_cm-1": {"50%": 67, "90%": 279}, "percent_of_heat_by_the_lowest_three_branches_in_100_nm_grains": 50, "lattice_thermal_diffusivity_mm2_per_s": 0.84, "isochoric_heat_capacity_MJ_per_m3_K": 2.82, "heat_carriers": {"median_free_path_nm": 9.4, "median_speed_km_per_s": 2.3, "median_lifetime_ps": 4.2, "percent_of_heat_capacity_that_carries_half_the_heat": 1.3}, "frequency_below_which_heat_is_carried_cm-1": {"50%": 60, "90%": 242}, "percent_of_heat_by_frequency_cm-1": {"0 to 50": 35, "50 to 100": 33, "100 to 150": 10, "150 to 200": 7, "200 to 250": 5, "250 to 300": 3, "300 to 350": 2, "over 350": 5}, "percent_of_heat_by_branch": {"1": 18, "2": 19, "3": 20, "4": 4, "5": 4, "6": 1, "7 to 60": 34}, "modes_that_carry_the_most_heat": [{"branch": 3, "at": "q = (1/7, 0, 0)", "equivalent_wavevectors": 6, "frequency_cm-1": 47, "speed_km_per_s": 4.6, "lifetime_ps": 9.3, "percent_of_heat": 4.5}, {"branch": 3, "at": "q = (0, 0, 1/3)", "equivalent_wavevectors": 2, "frequency_cm-1": 22, "speed_km_per_s": 5.6, "lifetime_ps": 39, "percent_of_heat": 3.1}, {"branch": 3, "at": "q = (1/7, 0, 1/3)", "equivalent_wavevectors": 6, "frequency_cm-1": 50, "speed_km_per_s": 4.5, "lifetime_ps": 7.4, "percent_of_heat": 3.0}, {"branch": 3, "at": "q = (0, 1/7, 1/3)", "equivalent_wavevectors": 6, "frequency_cm-1": 51, "speed_km_per_s": 4.5, "lifetime_ps": 7.1, "percent_of_heat": 3.0}, {"branch": 2, "at": "q = (1/7, 0, 0)", "equivalent_wavevectors": 6, "frequency_cm-1": 27, "speed_km_per_s": 2.7, "lifetime_ps": 14, "percent_of_heat": 2.6}, {"branch": 1, "at": "q = (0, 1/7, 1/3)", "equivalent_wavevectors": 6, "frequency_cm-1": 27, "speed_km_per_s": 2.8, "lifetime_ps": 12, "percent_of_heat": 2.0}, {"branch": 2, "at": "q = (1/7, 0, 1/3)", "equivalent_wavevectors": 6, "frequency_cm-1": 28, "speed_km_per_s": 2.7, "lifetime_ps": 13, "percent_of_heat": 1.9}, {"branch": 1, "at": "q = (1/7, 0, 1/3)", "equivalent_wavevectors": 6, "frequency_cm-1": 27, "speed_km_per_s": 2.9, "lifetime_ps": 11, "percent_of_heat": 1.9}], "heat_capacity_weighted_anharmonic_linewidth_percent_of_frequency": 3.3, "cubic_forces_at_classical_thermal_displacements_percent_of_harmonic": 21, "four_phonon_percent_of_heat_carrying_phonons_scattering": 14, "tunnelling_percent_of_conductivity": 21}, "structure": {"cell": {"a": 5.784, "c": 28.605}, "sites": [["Ba", "6c", 0, 0, 0.2143], ["Ba", "6c", 0, 0, 0.3707], ["Ir", "3a", 0, 0, 0], ["Ir", "6c", 0, 0, 0.0877], ["Nb", "3b", 0, 0, 0.5], ["O", "18h", 0.1599, 0.8401, 0.9563], ["O", "18h", 0.1637, 0.8363, 0.5394]], "relaxed_in": "r²SCAN", "starting_structure": "a guess, made by putting other elements into another crystal's structure, and relaxing or resizing it with learned potentials"}, "ground_state": {"method": "r²SCAN", "program": "dft", "energy_above_hull_meV_per_atom": 0, "magnetic_order": "none"}, "notes_on_the_results": {"notes": ["The conductivity would be 14% higher without four-phonon scattering, and unchanged in the relaxation-time approximation.", "Our own correction for the longest sound waves, which phono3py's mesh samples poorly, gives 8% of the conductivity.", "The grains' walls are taken to scatter every phonon. The conductivity in grains includes 0.50 W/(m K) of tunnelling, which was calculated again with the walls' scattering added to the modes' widths. The values by axis within one grain include tunnelling.", "Tunnelling isn't calculated again for the mean values without four-phonon scattering and with one isotope of each element, but is held at 0.49 W/(m K).", "By the fitted force constants, the lowest optical mode at Γ is 79 cm⁻¹, moving the atoms mostly perpendicular to c, with 49% of its kinetic energy on Ba (33% on Ba1 and 16% on Ba2), 29% on Ir (29% on Ir2) and 22% on O (19% on O2); and the lowest mode of the waves that double the cell, at q = (0, 0, 3/2), is 38 cm⁻¹, moving the atoms mostly perpendicular to c, with 36% of its kinetic energy on Ir (36% on Ir2), 34% on Ba (30% on Ba1), 17% on O (13% on O2) and 13% on Nb. Under 40 cm⁻¹ the fit can be off by tens of cm⁻¹, and can hide a weak instability. A mode can be low because its atoms are heavy, so these shares needn't show which atom is held most loosely.", "A separate calculation of its harmonic spectrum, by frozen waves, found no imaginary mode at its own wavevectors.", "The remaining notes are on the crystal's structure and ground state.", "In r²SCAN, a gap as narrow as this crystal's is often half the real one, or less."]}, "run_times": {"this_property": ["Drawing of randomly displaced supercells: 2 s on 4 vCPUs (AMD EPYC).", "r²SCAN single point, 74 runs: from 16 s (60 atoms, 3×3×3 k-mesh) to 2.2 min (100 atoms, 48 k-points) on 16 vCPUs (AMD EPYC), summing to 60 min.", "phono3py and FourPhonon, phonon Boltzmann transport with three-phonon scattering and randomly sampled four-phonon processes, after a fit of force constants to given forces (20 atoms, 441 three-phonon q-points): 6.3 min on 16 vCPUs (AMD EPYC).", "Together these used 18 vCPU-hours."]}}